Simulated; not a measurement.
{"property": "nucleation of a metal on a surface: a small cluster, flat against heaped", "metal": "Ir", "atoms": 3, "substrate": "bare α-Al₂O₃(0001)", "series": ["Ir clusters on bare α-Al₂O₃(0001), by the number of atoms", "Clusters of 3 atoms on bare α-Al₂O₃(0001), by the metal", "Clusters of 3 Ir atoms, by the substrate"], "slab": "The slab was cut from the bulk crystal, with 4 Al–O₃–Al layers, of which the lowest is held. Its back is bare and relaxed. Its cell has 140 atoms.", "method": "Plane-wave PAW DFT, with a dipole correction, a 2×2 k-mesh and 0.03 eV of Gaussian smearing, from which the energies are extrapolated to none. r²SCAN+rVV10 (cutoff 570 eV) chose the structures. PBEsol (510 eV) and rev-vdW-DF2 (510 eV) relaxed those again wherever they give a value, with no wider search. All are on r²SCAN+rVV10's lattice. In the DFT code each final energy had a search for lower electronic states with collinear spins, which doesn't try every magnetic order. There is no spin–orbit, zero-point or thermal term, and no vibrations were calculated. The free atom is in each method's lowest state, which needn't be the real atom's.", "search": "The learned potentials PET-MAD-S v1.6.0 and PET-OMat-S v1.0.0 (with D3) and a third one relaxed 370 random, grown and altered starts, and any that split or came within 4.3 Å of its periodic image was dropped. r²SCAN+rVV10 at 450 eV on a 1×1 k-mesh shifted off Γ began to relax 18 of their low structures, and went on with 6, of which 3 had the full settings. A potential also chose some of the relaxations' steps, but every structure here ends on DFT's own forces (at most 0.06 eV/Å, or 0.08 in the other relaxed methods).", "definitions": "A cluster is heaped if an atom sits on top of others, or stands over 1.2 Å above one and clearly further from the slab, so an upright one counts. Any other is called flat, and can be tilted, puckered or even three-dimensional. Either may be a saddle. One under which a bond of the slab has parted counts apart, as reacted. Reactions, alloying and defects weren't searched for. But for their difference, the energies are of the lower of flat and heaped, and a positive binding is a gain.", "known_errors": "This method missed our own marks against measurements. In r²SCAN+rVV10, dimers' binding on metals had a median error of 47% (0.09 eV; always guessing the measured median gives 34%), too strong in 6 of 14, with the right sign in 10 of 11 changes over 0.1 eV. Lone atoms' binding, nearly all on metals, had a median error of 26% (0.53 eV; always guessing the measured median gives 15%), too strong in 21 of 26, with the right sign in 48 of 62 changes over 0.1 eV. Whether the flat cluster of six is the lower gave the observed wetting in 50 of 59 pairs, and wrongly said 'wets' in 9 and 'does not wet' in 0, while guessing that metals alone are wetted gets 50. No nitride, silica or passivated face was among these. A search of twice the effort from another seed, on 25 random pairs of this sort, ended over 0.1 eV lower for 8 of 129 structures and as much higher for 1 (by at most 1.2 eV, or 11% of that one's binding against free atoms). It found 6 forms that the first hadn't, and missed 3. With a denser mesh (and a metal one layer thicker) or a wider sheet, the binding per atom of 12 clusters of four against free atoms moved by at most 0.09 eV (2%). Heaped less flat moved by at most 0.11 eV (10% of its mean size), but for one case whose new search missed the lowest heap, by 2.0 eV.", "note": "Its flat form's atoms differ in height by 1.5 Å, so that form isn't a level layer.", "energies_eV": {"heaped less flat, for the whole cluster (positive if flat is lower)": {"r²SCAN+rVV10": 0.17, "PBEsol": 0.17, "rev-vdW-DF2": 0.16}, "binding per atom, against lone adatoms": {"r²SCAN+rVV10": 2.05, "PBEsol": 2.32, "rev-vdW-DF2": 2.12}, "binding of the last atom, against a lone adatom": {"r²SCAN+rVV10": 2.97, "PBEsol": 3.44, "rev-vdW-DF2": 3.11}, "energy per atom over the bulk metal": {"r²SCAN+rVV10": 3.33, "PBEsol": 3.53, "rev-vdW-DF2": 3.24}, "binding per atom, against free atoms": {"r²SCAN+rVV10": 4.25, "PBEsol": 4.84, "rev-vdW-DF2": 4.47}}, "agreement_on_the_sign": {"heaped less flat, for the whole cluster (positive if flat is lower)": "all 3 methods agree", "binding per atom, against lone adatoms": "all 3 methods agree"}, "structures_in_r²SCAN+rVV10": {"surface_cell_ang": [[12.58, 0.0], [-6.29, 10.89]], "flat": {"shape": "planar", "raised_atoms": 0, "distances_between_neighbours_ang": [2.29, 2.31, 2.97], "each_atom's_nearest_in_the_slab_ang": ["Al 2.49", "Al 2.51", "O 2.10, O 2.14, O 2.17"], "heights_over_the_clean_slab's_highest_atom_but_H_ang": [2.82, 2.82, 1.35], "largest_move_of_a_slab_atom_but_H_ang": 0.54, "bader_charge_e": -0.41, "atoms'_Hirshfeld_moments_muB": [1.5, 1.2, 0.3], "moment_of_the_cell_muB": 3.0, "highest_filled_and_lowest_empty_level_on_the_mesh_from_the_vacuum_eV": [-4.95, -3.88], "binding_within_the_cluster_lifted_off_and_frozen_eV": 7.64, "binding_of_that_frozen_cluster_to_the_slab_eV": 5.12, "distance_to_its_periodic_image_ang": 9.8, "atoms_from_its_middle_ang": ["Ir -1.35 0.72 0.49", "Ir 1.51 -0.10 0.49", "Ir -0.17 -0.62 -0.98"], "nearest_slab_atoms_ang": ["O -0.54 0.69 -2.58", "O 1.16 -1.21 -2.55", "O -1.34 -1.65 -2.48", "Al -2.07 1.36 -1.81", "Al 2.47 -0.16 -1.83", "Al -0.24 -0.71 -3.87"]}, "heaped": {"shape": "planar", "raised_atoms": 1, "distances_between_neighbours_ang": [2.33, 2.35, 2.49], "each_atom's_nearest_in_the_slab_ang": ["O 2.07, O 2.33", "Al 3.90", "O 2.24, Al 2.39"], "heights_over_the_clean_slab's_highest_atom_but_H_ang": [1.52, 3.69, 2.03], "largest_move_of_a_slab_atom_but_H_ang": 0.42, "bader_charge_e": -0.32, "atoms'_Hirshfeld_moments_muB": [0.6, 1.7, 0.6], "moment_of_the_cell_muB": 3.0, "highest_filled_and_lowest_empty_level_on_the_mesh_from_the_vacuum_eV": [-4.8, -3.62], "binding_within_the_cluster_lifted_off_and_frozen_eV": 7.93, "binding_of_that_frozen_cluster_to_the_slab_eV": 4.65, "distance_to_its_periodic_image_ang": 10.4, "atoms_from_its_middle_ang": ["Ir 0.00 1.08 -0.89", "Ir -0.22 0.26 1.28", "Ir 0.22 -1.35 -0.38"], "nearest_slab_atoms_ang": ["O 0.84 0.74 -2.76", "O 0.10 -1.95 -2.53", "O -0.75 2.65 -2.44", "Al -1.52 -1.37 -2.02", "Al 2.12 1.75 -2.00", "O -1.71 0.25 -2.63", "Al -0.59 1.17 -3.89", "O 2.70 -1.28 -2.55", "Al 1.22 -0.88 -3.49", "O 1.87 3.35 -2.58"]}}, "lone_adatom": {"binding_against_the_free_atom_eV": {"r²SCAN+rVV10": 2.21, "PBEsol": 2.52, "rev-vdW-DF2": 2.34}, "in_r²SCAN+rVV10": {"each_atom's_nearest_in_the_slab_ang": ["O 1.99"], "heights_over_the_clean_slab's_highest_atom_but_H_ang": [1.67], "largest_move_of_a_slab_atom_but_H_ang": 0.46, "bader_charge_e": -0.22, "atoms'_Hirshfeld_moments_muB": [0.9], "moment_of_the_cell_muB": 1.0, "highest_filled_and_lowest_empty_level_on_the_mesh_from_the_vacuum_eV": [-4.8, -3.17]}}, "free_atom's_unpaired_electrons": {"r²SCAN+rVV10": 3.0, "PBEsol": 3.0, "rev-vdW-DF2": 3.0, "HSE06+D3(BJ)": 3.0}, "bulk_metal_cohesive_energy_eV": {"r²SCAN+rVV10": 7.58, "PBEsol": 8.38, "rev-vdW-DF2": 7.71}, "clean_slab_in_r²SCAN+rVV10": {"band_edges_from_the_vacuum_on_a_3x3_mesh_through_Gamma_eV": [-6.64, -1.28]}, "other_runs": "Those of the lone adatom, the clean slab and the other references are in this pair's record of two atoms, and each smaller cluster's in its own.", "run_times": ["relaxations with a learned potential, and not DFT, 4 runs (143 atoms): 1 to 19 s each on one shared H100.", "search for a cluster's structures on the learned potential PET-MAD-S v1.6.0 (143 atoms): 950 s on 8 vCPUs (AMD EPYC).", "search for a cluster's structures on the learned potential PET-OMat-S v1.0.0 (143 atoms): 965 s on 8 vCPUs (AMD EPYC).", "r²SCAN+rVV10 points of a first look at a cluster, in the DFT code, 9 runs (143 atoms): 247 to 863 s each on 8 vCPUs (AMD EPYC, Intel Xeon).", "r²SCAN+rVV10 points of a first look at a cluster (first steps chosen on PET-MAD-S v1.6.0, corrected to them), in the DFT code, 4 runs (143 atoms): 374 to 675 s each on 8 vCPUs (Intel Xeon).", "r²SCAN+rVV10 points of a first look at a cluster (first steps chosen on PET-OMat-S v1.0.0, corrected to them), in the DFT code, 5 runs (143 atoms): 185 to 703 s each on 8 vCPUs (AMD EPYC, Intel Xeon).", "r²SCAN+rVV10 points that relax a cluster, in the DFT code (143 atoms): 235 s on 8 vCPUs (AMD EPYC).", "r²SCAN+rVV10 points that relax a cluster (first steps chosen on PET-OMat-S v1.0.0, corrected to them), in the DFT code, 2 runs (143 atoms): 546 to 734 s each on 8 vCPUs (AMD EPYC, Intel Xeon).", "r²SCAN+rVV10 points that relax a cluster (first steps chosen on PET-MAD-S v1.6.0, corrected to them), in the DFT code, 3 runs (143 atoms): 259 to 356 s each on 8 vCPUs (AMD EPYC, Intel Xeon).", "r²SCAN+rVV10 points that relax a cluster, with the search for lower states, in the DFT code (143 atoms): 1,244 s on 16 vCPUs (Intel Xeon).", "r²SCAN+rVV10 points that relax a cluster, with the search for lower states (first steps chosen on PET-OMat-S v1.0.0, corrected to them), in the DFT code (143 atoms): 1,623 s on 16 vCPUs (AMD EPYC).", "r²SCAN+rVV10 points that relax a cluster, with the search for lower states (first steps chosen on PET-MAD-S v1.6.0, corrected to them), in the DFT code (143 atoms): 757 s on 16 vCPUs (AMD EPYC).", "PBEsol points that relax a cluster, with the search for lower states, in the DFT code (143 atoms): 623 s on 16 vCPUs (AMD EPYC).", "rev-vdW-DF2 points that relax a cluster, with the search for lower states, in the DFT code (143 atoms): 831 s on 16 vCPUs (AMD EPYC).", "r²SCAN+rVV10 single points of a cluster lifted off its slab, with the search for lower states, in the DFT code, 2 runs (3 atoms): 174 to 244 s each on 8 vCPUs (AMD EPYC).", "PBEsol points that relax a cluster, with the search for lower states (first steps chosen on PET-MAD-S v1.6.0, corrected to them), in the DFT code (143 atoms): 426 s on 16 vCPUs (Intel Xeon).", "rev-vdW-DF2 points that relax a cluster, with the search for lower states (first steps chosen on PET-MAD-S v1.6.0, corrected to them), in the DFT code (143 atoms): 612 s on 16 vCPUs (AMD EPYC)."]}